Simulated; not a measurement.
{"material": "P6₃/mcm Sc₅Ge₃(0001) on P6₃mc AlN(10-10)", "family": "metals on semiconductors and insulators", "design": {"substrate": "AlN", "film": "Sc5Ge3", "fit": 1}, "method": "One abrupt interface between two stoichiometric slabs in vacuum, at 0 K, with the film strained to the substrate. Indices are on the axes of each space group's standard setting. Each crystal was relaxed beforehand in r²SCAN+rVV10 in VASP. The learned potential PET-MAD ranked its faces and endings, and with D3 chose the arrangement, and but for magnetic metals and some other magnets set the film's thinning and inner displacements and each slab's far face, which DFT holds as they are. r²SCAN+rVV10 in our DFT code (PAW, 480 eV, dipole correction) relaxed up to 6 Å on each side of the interface, and the same atoms of each slab alone, for up to three pairs of endings. The values are those of the pair with the highest work of separation less the cost of its two cuts, which is the potential's less what the bare slabs gain in DFT. Band edges are those of the unstrained bulk crystals in HSE06, plus any spin–orbit shift from r²SCAN in VASP, lined up by the atoms' potentials in each slab's middle, and followed to the interface along any field there.", "check_against_measurements": {"summary": "The barriers were compared with published measurements on 249 pairs, whatever face was measured and with a pair's two barriers related by its measured gap, and were 0.45 eV off for electrons and 0.53 for holes (root mean square), with the largest misses on wide gaps. Their differences between two substrates under one metal beat predicting none, though for electrons only narrowly without the gaps of over 5 eV, but those between two metals on one substrate didn't: they were 0.44 eV off against 0.38, though 70% of those measured at 0.2 eV or more had the right sign. The works were compared with those of 62 pairs, mostly from liquid drops on ceramics or glass and then raised by 28% (the median by which the solid metals' calculated surface energies exceed their liquids' measured surface tensions), and were 0.76 J/m² too high on average, most of all on nitrides, SiC and diamond, and their differences were worse than predicting none (1.04 against 0.54 J/m²). The dipole is unchecked. Where two metals' barriers were calculated to differ by 0.65 eV or more, the measured difference was typically a third of that, so a ranking of metals is the calculation's, and may not hold in real contacts. The 25 electron barriers that were calculated at 0.6 eV or less, with 1.5 eV or more for holes, were 0.5 eV too low on average. About a fifth of the library was added after this comparison: most of its magnets, ordered alloys and semimetals, every crystal of over 24 atoms, and those with Pr, Nd or a noble gas. Eleven electron barriers with those metals, seven of them Cr's, were then 0.77 eV off, or 0.43 without Cr on BN, which was 2.2 eV too low. Three more were stopped unfinished.", "properties": {"electron barrier": {"bar": "missed, with an error in a change of substrate of 0.63 eV, against a bar of 0.40 and 1.31 for predicting no change", "least_change_taken_as_resolved": "0.65 eV"}, "hole barrier": {"bar": "missed, with an error in a change of substrate of 0.80 eV, against a bar of 0.40 and 1.71 for predicting no change", "least_change_taken_as_resolved": "0.8 eV"}}, "failed": {"a barrier's change between two metals on one substrate": "an error of 0.44 eV, against a bar of 0.40 and 0.38 for predicting no change", "work of separation": "an error in a change of 1.04 J/m², against a bar of 0.45 and 0.54 for predicting no change"}}, "known_limit": "Against measurements of liquid metals on crystals with a gap, this method's works of separation did worse than predicting no change. They are those of ideal, clean faces, and can be many times the measured ones, above all on diamond, SiC and nitrides.", "warnings": ["Nothing tests how far the two crystals would react in time, or whether this interface could be grown. Other faces, endings or oxygen contents can give very different values."], "caution": "Some of these results are doubtful; see the notes after them.", "substrate": {"formula": "AlN", "space_group": "P6_3mc", "lattice_lengths_A": [3.102, 3.102, 4.972], "face": "(10-10)", "cells_in_the_ending": 1, "outer_planes_before_relaxing": "AlN, AlN at 0.9 Å, AlN at 2.7 Å", "on_the_relaxed_bare_face": "each element's outermost atom lies at a depth of 0.0 Å for N and 0.2 Å for Al", "hse06_gap_eV": 5.64, "r2scan_rvv10_gap_without_spin_orbit_coupling_eV": 4.88, "spin_orbit_coupling_included": false, "bare_ionisation_energy_eV": 6.85, "bare_electron_affinity_eV": 1.21}, "film": {"formula": "Sc5Ge3", "space_group": "P6_3/mcm", "lattice_lengths_A": [7.926, 7.926, 5.889], "face": "(0001)", "cells_in_the_ending": 1, "outer_planes_before_relaxing": "Sc₂, Sc₃Ge₃ at 1.5 Å, Sc₂ at 2.9 Å", "on_the_relaxed_bare_face": "each element's outermost atom lies at a depth of 0.0 Å for Sc and 1.2 Å for Ge", "note": "The lattice lengths are the unstrained crystal's, and the bare levels the strained film's.", "bare_work_function_eV": 2.5}, "fit": "2 cells of Sc₅Ge₃(0001) on 7 of AlN(10-10), with [11-20] along [2-423], in 107.9 Å² and 260 atoms; the film is strained by +3.5% and −4.2% in the plane and +0.2% along its normal", "values": {"electron_barrier_eV": 1.98, "hole_barrier_eV": 3.66, "work_of_separation_J_per_m2": 2.23, "shortest_distance_across_A": 2.06, "interface_dipole_eV": -0.69}, "standard_errors": {}, "definitions": {"electron_barrier_eV": "The substrate's conduction edge less the Fermi level.", "hole_barrier_eV": "The Fermi level less the substrate's valence edge.", "work_of_separation_J_per_m2": "The energy to part the interface into two relaxed slabs, with the film still strained.", "shortest_distance_across_A": "The shortest distance between an atom of the substrate and one of the film.", "interface_dipole_eV": "How far joining raises the film's levels against the substrate's, from where a common vacuum level puts them."}, "search": ["the learned potential PET-MAD, with D3's dispersion, relaxed 48 placings of 3 pairs of endings, and has a work of separation of 2.36 J/m² for this one", "AlN ends, before relaxing and in one cell of its face, in AlN, AlN at 0.9 Å, AlN at 2.7 Å", "Sc₅Ge₃ ends, before relaxing and in one cell of its face, in Sc₂, Sc₃Ge₃ at 1.5 Å, Sc₂ at 2.9 Å"], "other_endings": ["in the same DFT with Sc₅Ge₃ ending in Sc, Sc₃Ge₃ at 1.5 Å, Sc₂ at 2.9 Å (the cut goes through a plane of Sc₂, and leaves it partly filled, with Sc), which ranks 0.32 J/m² behind: electron barrier 2.24 eV, hole barrier 3.41 eV, dipole −0.74 eV and work of separation 1.90 J/m², with a bare work function of 2.70 eV for Sc₅Ge₃ and Sc–N nearest across (its joined cell's furthest atom, of Sc, moved 1.60 Å; less sure, for a rearranged joined cell)", "in the same DFT with Sc₅Ge₃ ending in Sc₃Ge₃, Sc₂ at 1.5 Å, Sc₃Ge₃ at 2.9 Å, which ranks 0.43 J/m² behind: electron barrier 2.35 eV, hole barrier 3.30 eV, dipole +0.63 eV and work of separation 1.80 J/m², with a bare work function of 4.18 eV for Sc₅Ge₃ and Ge–N nearest across (its joined cell's furthest atom, of Sc, moved 1.00 Å)"], "bonding": "shortest distance across 2.06 Å (Sc–N, the film's atom first); contacts within 1.17 times their covalent radii and 0.7 Å of both atoms' shortest: Sc–N 10.2 per nm² at 2.06–2.68 Å, Sc–Al 8.3 per nm² at 2.61–3.30 Å, Ge–Al 1.9 per nm² at 2.67–2.75 Å", "structure": {"cell_A": [[-6.203, 4.972, 0.0], [-9.305, -9.944, 0.0], [0.0, 0.0, 43.2]], "symbols": "Al N Al N Al N Al N Al N Al N Al N Al N Al N Al N Al N Al N Al N Al N Al N Al N Al N Al N Al N Al N Al N Al N Al N Al N Al N Al N Al N Al N Al N Al N Al N Al N Al N Al N Al N Al N Al N Al N Al N Al N Al N Al N Al N Al N Al N Al N Al N Al N Al N Al N Al N Al N Al N Al N Al N Al N Al N Al N Al N Al N Al N Al N Al N Al N Al N Al N Al N Al N Al N Al N Al N Al N Al N Al N Al N Al N Al N Al N Al N Al N Al N Al N Al N Al N Al N Al N Al N Al N Al N Al N Al N Al N Al N Al N Al N Al N Al N Al N Sc Sc Sc Ge Ge Ge Sc Sc Sc Sc Sc Ge Ge Ge Sc Sc Sc Sc Sc Ge Ge Ge Sc Sc Sc Sc Sc Ge Ge Ge Sc Sc Sc Sc Sc Ge Ge Ge Sc Sc Sc Sc Sc Ge Ge Ge Sc Sc Sc Sc Sc Ge Ge Ge Sc Sc Sc Sc Sc Ge Ge Ge Sc Sc", "substrate_atoms": 196, "positions_from_the_learned_potential_A": [[-9.31, -0.13, 7.3], [-9.31, -1.88, 7.11], [-10.86, -2.47, 7.87], [-10.86, -4.37, 7.94], [-10.86, -0.02, 9.78], [-10.86, -1.91, 9.75], [-12.41, -2.48, 10.63], [-12.41, -4.39, 10.63], [-9.3, -0.01, 12.43], [-9.3, -1.91, 12.43], [-10.86, -2.49, 13.32], [-10.86, -4.39, 13.32], [-10.86, -0.01, 15.11], [-10.86, -1.91, 15.11], [-12.41, -2.49, 16.01], [-12.41, -4.39, 16.01], [-9.3, -0.01, 17.8], [-9.3, -1.91, 17.8], [-10.86, -2.49, 18.69], [-10.86, -4.39, 18.69], [-10.85, -0.01, 20.45], [-10.87, -1.91, 20.52], [-12.4, -2.52, 21.41], [-12.4, -4.4, 21.43], [-9.31, -0.04, 23.08], [-9.26, -1.91, 23.13], [-10.74, -2.48, 24.13], [-10.73, -4.4, 23.96], [-6.21, -0.13, 7.3], [-6.2, -1.88, 7.11], [-7.75, -2.47, 7.87], [-7.76, -4.37, 7.94], [-7.76, -0.02, 9.78], [-7.76, -1.91, 9.75], [-9.31, -2.48, 10.63], [-9.31, -4.39, 10.63], [-6.2, -0.01, 12.43], [-6.2, -1.91, 12.43], [-7.75, -2.49, 13.32], [-7.75, -4.39, 13.32], [-7.75, -0.01, 15.11], [-7.75, -1.91, 15.11], [-9.3, -2.49, 16.01], [-9.3, -4.39, 16.01], [-6.2, -0.01, 17.8], [-6.2, -1.91, 17.8], [-7.75, -2.49, 18.69], [-7.75, -4.39, 18.69], [-7.76, -0.0, 20.44], [-7.75, -1.9, 20.49], [-9.29, -2.51, 21.34], [-9.28, -4.4, 21.29], [-6.29, -0.03, 23.07], [-6.22, -1.93, 23.21], [-7.77, -2.55, 24.14], [-7.76, -4.48, 24.05], [-6.21, 4.84, 7.3], [-6.2, 3.09, 7.11], [-7.75, 2.5, 7.87], [-7.76, 0.6, 7.94], [-1.55, -0.02, 9.78], [-7.76, 3.06, 9.75], [-3.1, -2.48, 10.63], [-9.31, 0.59, 10.63], [-6.2, 4.96, 12.43], [-6.2, 3.07, 12.43], [-7.75, 2.48, 13.32], [-7.75, 0.58, 13.32], [-1.55, -0.01, 15.11], [-7.75, 3.07, 15.11], [-3.1, -2.49, 16.01], [-9.3, 0.58, 16.01], [-6.2, 4.96, 17.8], [-6.2, 3.07, 17.8], [-7.75, 2.48, 18.69], [-7.75, 0.58, 18.69], [-1.55, -0.02, 20.49], [-7.75, 3.07, 20.5], [-3.1, -2.48, 21.38], [-9.31, 0.59, 21.35], [-6.21, 4.94, 23.26], [-6.21, 3.06, 23.24], [-7.76, 2.48, 24.13], [-7.8, 0.56, 24.12], [-3.1, -0.13, 7.3], [-3.1, -1.88, 7.11], [-4.65, -2.47, 7.87], [-4.65, -4.37, 7.94], [-4.65, -0.02, 9.78], [-4.65, -1.91, 9.75], [-6.2, -2.48, 10.63], [-6.2, -4.39, 10.63], [-3.1, -0.01, 12.43], [-3.1, -1.91, 12.43], [-4.65, -2.49, 13.32], [-4.65, -4.39, 13.32], [-4.65, -0.01, 15.11], [-4.65, -1.91, 15.11], [-6.2, -2.49, 16.01], [-6.2, -4.39, 16.01], [-3.1, -0.01, 17.8], [-3.1, -1.91, 17.8], [-4.65, -2.49, 18.69], [-4.65, -4.39, 18.69], [-4.65, 0.0, 20.47], [-4.65, -1.9, 20.5], [-6.21, -2.49, 21.35], [-6.2, -4.38, 21.33], [-3.14, -0.01, 23.21], [-3.1, -1.91, 23.2], [-4.65, -2.49, 24.1], [-4.65, -4.41, 24.1], [-12.41, -5.11, 7.3], [-12.41, -6.86, 7.11], [-4.65, 2.5, 7.87], [-4.65, 0.6, 7.94], [-13.96, -4.99, 9.78], [-4.65, 3.06, 9.75], [-6.2, 2.49, 10.63], [-6.2, 0.59, 10.63], [-12.41, -4.98, 12.43], [-12.41, -6.88, 12.43], [-4.65, 2.48, 13.32], [-4.65, 0.58, 13.32], [-13.96, -4.98, 15.11], [-4.65, 3.07, 15.11], [-6.2, 2.48, 16.01], [-6.2, 0.58, 16.01], [-12.41, -4.98, 17.8], [-12.41, -6.88, 17.8], [-4.65, 2.48, 18.69], [-4.65, 0.58, 18.69], [-13.96, -4.99, 20.49], [-4.65, 3.06, 20.52], [-6.21, 2.49, 21.39], [-6.23, 0.59, 21.35], [-12.35, -5.0, 23.21], [-12.38, -6.9, 23.26], [-4.65, 2.44, 24.12], [-4.76, 0.56, 23.99], [-9.31, -5.11, 7.3], [-9.31, -6.86, 7.11], [-10.86, -7.44, 7.87], [-1.55, 0.6, 7.94], [-10.86, -4.99, 9.78], [-10.86, -6.88, 9.75], [-12.41, -7.45, 10.63], [-3.1, 0.59, 10.63], [-9.3, -4.98, 12.43], [-9.3, -6.88, 12.43], [-10.86, -7.47, 13.32], [-1.55, 0.58, 13.32], [-10.86, -4.98, 15.11], [-10.86, -6.88, 15.11], [-3.1, 2.48, 16.01], [-3.1, 0.58, 16.01], [-9.3, -4.98, 17.8], [-9.3, -6.88, 17.8], [-10.86, -7.47, 18.69], [-1.55, 0.58, 18.69], [-10.87, -4.99, 20.46], [-10.86, -6.89, 20.5], [-3.1, 2.46, 21.4], [-3.1, 0.57, 21.42], [-9.25, -5.04, 22.98], [-9.29, -6.92, 23.11], [-10.8, -7.48, 24.05], [-1.6, 0.59, 24.17], [-6.21, -5.11, 7.3], [-12.41, -1.88, 7.11], [-7.75, -7.44, 7.87], [-13.96, -4.37, 7.94], [-7.76, -4.99, 9.78], [-7.76, -6.88, 9.75], [-9.31, -7.45, 10.63], [-9.31, -9.36, 10.63], [-6.2, -4.98, 12.43], [-12.41, -1.91, 12.43], [-7.75, -7.47, 13.32], [-13.96, -4.39, 13.32], [-7.75, -4.98, 15.11], [-7.75, -6.88, 15.11], [-9.3, -7.47, 16.01], [-9.3, -9.36, 16.01], [-6.2, -4.98, 17.8], [-12.41, -1.91, 17.8], [-7.75, -7.47, 18.69], [-13.96, -4.39, 18.69], [-7.74, -5.0, 20.43], [-7.74, -6.9, 20.51], [-9.31, -7.53, 21.33], [-9.31, -9.4, 21.44], [-6.18, -4.93, 23.06], [-12.41, -1.88, 23.33], [-7.82, -7.59, 24.06], [-13.91, -4.48, 24.16], [-10.25, -3.85, 36.09], [-4.98, 2.96, 36.06], [-9.33, -8.71, 36.02], [-13.02, -4.71, 36.09], [-10.5, -1.27, 36.07], [-8.75, -6.0, 35.99], [-12.79, -2.35, 34.85], [-11.3, -6.46, 34.85], [-14.0, -5.02, 33.23], [-1.92, 0.55, 33.24], [-8.53, -4.95, 33.24], [-11.19, -4.14, 33.26], [-4.2, 2.34, 33.26], [-9.12, -7.68, 33.25], [-11.27, -6.48, 31.81], [-12.82, -2.33, 31.81], [-10.16, -3.78, 30.42], [-5.11, 3.07, 30.39], [-9.37, -8.9, 30.34], [-12.9, -4.7, 30.35], [-10.62, -1.16, 30.27], [-8.79, -6.17, 30.46], [-12.93, -2.46, 28.72], [-11.46, -6.64, 28.51], [-13.75, -4.76, 26.28], [-1.93, 0.52, 26.25], [-8.47, -4.93, 28.12], [-11.17, -4.17, 27.66], [-4.27, 2.38, 26.85], [-8.88, -7.26, 26.51], [-9.52, -4.64, 25.6], [-6.43, -5.63, 25.58], [-2.5, -1.36, 36.09], [-6.54, -4.5, 36.06], [-7.78, -1.25, 36.02], [-5.26, -2.22, 36.09], [-2.74, 1.22, 36.07], [-7.19, 1.46, 35.99], [-5.04, 0.13, 34.85], [-9.75, 0.99, 34.85], [-6.25, -2.53, 33.23], [-9.68, -1.93, 33.24], [-6.98, 2.51, 33.24], [-3.43, -1.65, 33.26], [-5.75, -5.12, 33.26], [-7.57, -0.22, 33.25], [-9.72, 0.98, 31.81], [-5.07, 0.15, 31.81], [-2.26, -1.28, 30.5], [-6.64, -4.36, 30.5], [-7.83, -1.4, 30.37], [-5.13, -2.12, 30.32], [-2.85, 1.3, 30.32], [-7.18, 1.34, 30.23], [-4.79, 0.15, 28.66], [-3.49, -3.72, 28.83], [-6.36, -2.54, 27.52], [-9.69, -1.98, 27.55], [-7.01, 2.72, 27.58], [-3.7, -1.76, 26.66], [-5.62, -5.06, 27.92], [-7.56, -0.12, 27.79], [-9.35, 0.52, 25.78], [-5.77, 0.18, 25.76]], "relaxed_positions_A": [[-9.31, -0.13, 7.3], [-9.31, -1.88, 7.11], [-10.86, -2.47, 7.87], [-10.86, -4.37, 7.94], [-10.86, -0.02, 9.78], [-10.86, -1.91, 9.75], [-12.41, -2.48, 10.63], [-12.41, -4.39, 10.63], [-9.3, -0.01, 12.43], [-9.3, -1.91, 12.43], [-10.86, -2.49, 13.32], [-10.86, -4.39, 13.32], [-10.86, -0.01, 15.11], [-10.86, -1.91, 15.11], [-12.41, -2.49, 16.01], [-12.41, -4.39, 16.01], [-9.3, -0.01, 17.8], [-9.3, -1.91, 17.8], [-10.86, -2.49, 18.69], [-10.86, -4.39, 18.69], [-10.85, -0.01, 20.47], [-10.87, -1.91, 20.51], [-12.4, -2.5, 21.45], [-12.41, -4.39, 21.42], [-9.32, -0.04, 23.11], [-9.26, -1.92, 23.15], [-10.75, -2.49, 24.16], [-10.75, -4.4, 23.94], [-6.21, -0.13, 7.3], [-6.2, -1.88, 7.11], [-7.75, -2.47, 7.87], [-7.76, -4.37, 7.94], [-7.76, -0.02, 9.78], [-7.76, -1.91, 9.75], [-9.31, -2.48, 10.63], [-9.31, -4.39, 10.63], [-6.2, -0.01, 12.43], [-6.2, -1.91, 12.43], [-7.75, -2.49, 13.32], [-7.75, -4.39, 13.32], [-7.75, -0.01, 15.11], [-7.75, -1.91, 15.11], [-9.3, -2.49, 16.01], [-9.3, -4.39, 16.01], [-6.2, -0.01, 17.8], [-6.2, -1.91, 17.8], [-7.75, -2.49, 18.69], [-7.75, -4.39, 18.69], [-7.77, -0.0, 20.46], [-7.76, -1.9, 20.47], [-9.29, -2.5, 21.37], [-9.29, -4.39, 21.28], [-6.31, -0.03, 23.07], [-6.25, -1.93, 23.18], [-7.76, -2.53, 24.24], [-7.77, -4.47, 24.06], [-6.21, 4.84, 7.3], [-6.2, 3.09, 7.11], [-7.75, 2.5, 7.87], [-7.76, 0.6, 7.94], [-1.55, -0.02, 9.78], [-7.76, 3.06, 9.75], [-3.1, -2.48, 10.63], [-9.31, 0.59, 10.63], [-6.2, 4.96, 12.43], [-6.2, 3.07, 12.43], [-7.75, 2.48, 13.32], [-7.75, 0.58, 13.32], [-1.55, -0.01, 15.11], [-7.75, 3.07, 15.11], [-3.1, -2.49, 16.01], [-9.3, 0.58, 16.01], [-6.2, 4.96, 17.8], [-6.2, 3.07, 17.8], [-7.75, 2.48, 18.69], [-7.75, 0.58, 18.69], [-1.56, -0.02, 20.51], [-7.76, 3.06, 20.5], [-3.11, -2.48, 21.42], [-9.32, 0.59, 21.36], [-6.22, 4.94, 23.29], [-6.21, 3.07, 23.22], [-7.73, 2.49, 24.2], [-7.81, 0.56, 24.08], [-3.1, -0.13, 7.3], [-3.1, -1.88, 7.11], [-4.65, -2.47, 7.87], [-4.65, -4.37, 7.94], [-4.65, -0.02, 9.78], [-4.65, -1.91, 9.75], [-6.2, -2.48, 10.63], [-6.2, -4.39, 10.63], [-3.1, -0.01, 12.43], [-3.1, -1.91, 12.43], [-4.65, -2.49, 13.32], [-4.65, -4.39, 13.32], [-4.65, -0.01, 15.11], [-4.65, -1.91, 15.11], [-6.2, -2.49, 16.01], [-6.2, -4.39, 16.01], [-3.1, -0.01, 17.8], [-3.1, -1.91, 17.8], [-4.65, -2.49, 18.69], [-4.65, -4.39, 18.69], [-4.65, -0.0, 20.49], [-4.65, -1.9, 20.5], [-6.21, -2.48, 21.37], [-6.2, -4.39, 21.33], [-3.15, -0.02, 23.24], [-3.11, -1.91, 23.23], [-4.69, -2.46, 24.14], [-4.66, -4.39, 24.11], [-12.41, -5.11, 7.3], [-12.41, -6.86, 7.11], [-4.65, 2.5, 7.87], [-4.65, 0.6, 7.94], [-13.96, -4.99, 9.78], [-4.65, 3.06, 9.75], [-6.2, 2.49, 10.63], [-6.2, 0.59, 10.63], [-12.41, -4.98, 12.43], [-12.41, -6.88, 12.43], [-4.65, 2.48, 13.32], [-4.65, 0.58, 13.32], [-13.96, -4.98, 15.11], [-4.65, 3.07, 15.11], [-6.2, 2.48, 16.01], [-6.2, 0.58, 16.01], [-12.41, -4.98, 17.8], [-12.41, -6.88, 17.8], [-4.65, 2.48, 18.69], [-4.65, 0.58, 18.69], [-13.96, -4.99, 20.51], [-4.65, 3.06, 20.5], [-6.21, 2.49, 21.41], [-6.23, 0.59, 21.33], [-12.38, -4.99, 23.23], [-12.41, -6.88, 23.22], [-4.67, 2.44, 24.13], [-4.77, 0.57, 23.96], [-9.31, -5.11, 7.3], [-9.31, -6.86, 7.11], [-10.86, -7.44, 7.87], [-1.55, 0.6, 7.94], [-10.86, -4.99, 9.78], [-10.86, -6.88, 9.75], [-12.41, -7.45, 10.63], [-3.1, 0.59, 10.63], [-9.3, -4.98, 12.43], [-9.3, -6.88, 12.43], [-10.86, -7.47, 13.32], [-1.55, 0.58, 13.32], [-10.86, -4.98, 15.11], [-10.86, -6.88, 15.11], [-3.1, 2.48, 16.01], [-3.1, 0.58, 16.01], [-9.3, -4.98, 17.8], [-9.3, -6.88, 17.8], [-10.86, -7.47, 18.69], [-1.55, 0.58, 18.69], [-10.88, -4.98, 20.48], [-10.87, -6.88, 20.49], [-3.11, 2.46, 21.41], [-3.1, 0.57, 21.41], [-9.24, -5.02, 22.99], [-9.31, -6.91, 23.12], [-10.84, -7.46, 24.05], [-1.6, 0.61, 24.17], [-6.21, -5.11, 7.3], [-12.41, -1.88, 7.11], [-7.75, -7.44, 7.87], [-13.96, -4.37, 7.94], [-7.76, -4.99, 9.78], [-7.76, -6.88, 9.75], [-9.31, -7.45, 10.63], [-9.31, -9.36, 10.63], [-6.2, -4.98, 12.43], [-12.41, -1.91, 12.43], [-7.75, -7.47, 13.32], [-13.96, -4.39, 13.32], [-7.75, -4.98, 15.11], [-7.75, -6.88, 15.11], [-9.3, -7.47, 16.01], [-9.3, -9.36, 16.01], [-6.2, -4.98, 17.8], [-12.41, -1.91, 17.8], [-7.75, -7.47, 18.69], [-13.96, -4.39, 18.69], [-7.74, -5.0, 20.44], [-7.74, -6.9, 20.51], [-9.31, -7.51, 21.35], [-9.31, -9.4, 21.44], [-6.2, -4.9, 23.09], [-12.42, -1.87, 23.33], [-7.85, -7.57, 24.1], [-13.92, -4.46, 24.17], [-10.18, -3.76, 36.12], [-4.91, 3.05, 36.08], [-9.26, -8.62, 36.04], [-12.95, -4.62, 36.12], [-10.42, -1.18, 36.09], [-8.67, -5.92, 36.01], [-12.72, -2.27, 34.87], [-11.23, -6.38, 34.87], [-13.93, -4.94, 33.25], [-1.85, 0.64, 33.26], [-8.46, -4.86, 33.27], [-11.11, -4.05, 33.28], [-4.12, 2.42, 33.28], [-9.05, -7.59, 33.27], [-11.2, -6.4, 31.83], [-12.75, -2.25, 31.83], [-10.09, -3.7, 30.42], [-5.03, 3.13, 30.37], [-9.3, -8.77, 30.42], [-12.83, -4.62, 30.36], [-10.57, -1.07, 30.27], [-8.71, -6.06, 30.42], [-12.86, -2.37, 28.76], [-11.39, -6.55, 28.52], [-13.8, -4.78, 26.33], [-1.86, 0.53, 26.26], [-8.39, -4.82, 28.08], [-11.13, -4.09, 27.63], [-4.19, 2.38, 26.84], [-8.74, -7.21, 26.59], [-9.56, -4.72, 25.59], [-6.36, -5.64, 25.59], [-2.42, -1.28, 36.12], [-6.46, -4.41, 36.08], [-7.71, -1.16, 36.04], [-5.19, -2.14, 36.12], [-2.67, 1.3, 36.09], [-7.12, 1.54, 36.01], [-4.97, 0.22, 34.87], [-9.68, 1.08, 34.87], [-6.18, -2.45, 33.25], [-9.61, -1.85, 33.26], [-6.91, 2.6, 33.27], [-3.36, -1.57, 33.28], [-5.67, -5.04, 33.28], [-7.5, -0.14, 33.27], [-9.65, 1.06, 31.83], [-5.0, 0.24, 31.83], [-2.23, -1.2, 30.5], [-6.57, -4.28, 30.5], [-7.77, -1.32, 30.36], [-5.07, -2.03, 30.33], [-2.77, 1.39, 30.32], [-7.13, 1.43, 30.24], [-4.69, 0.2, 28.64], [-3.44, -3.64, 28.86], [-6.32, -2.49, 27.44], [-9.63, -1.92, 27.47], [-6.97, 2.7, 27.41], [-3.66, -1.68, 26.78], [-5.54, -4.99, 27.9], [-7.53, -0.05, 27.79], [-9.31, 0.63, 25.79], [-5.75, 0.16, 25.75]], "largest_force_eV_per_A": 0.078}, "notes_on_the_results": {"warnings": ["The joined cell has rearranged, moving an atom of Sc in Sc₅Ge₃ by 2.4 Å, and another search could end elsewhere."]}, "run_times": ["structure search with the learned potential PET-MAD and D3 (260 atoms): 848 s on 16 vCPUs (AMD EPYC).", "r²SCAN+rVV10 potentials and edges of a bulk crystal in our DFT code (4 atoms): 4 s on 16 vCPUs (AMD EPYC).", "HSE06 band edges of a bulk crystal in our DFT code (4 atoms): 8 s on 16 vCPUs (Intel Xeon).", "r²SCAN+rVV10 relaxation of a slab in our DFT code, 7 runs (64 to 260 atoms): 49 to 2,511 s each on 16 vCPUs (AMD EPYC, Intel Xeon).", "r²SCAN+rVV10 single point of a slab in our DFT code, 3 runs (260 atoms): 307 to 358 s each on 60 vCPUs (AMD EPYC, Intel Xeon).", "r²SCAN+rVV10 single point of a slab in our DFT code, 4 runs (64 to 196 atoms): 46 to 140 s each on 16 vCPUs (AMD EPYC)."]}